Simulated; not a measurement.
{"title": "Electromigration barriers: the Lu antisite with a vacancy in LuSi", "crystal": {"formula": "LuSi", "structure": "CrB type", "space group": "Cmcm (63)", "r²SCAN conventional cell's edges in Å, and its angles": [4.135, 10.232, 3.748, 90.0, 90.0, 90.0]}, "method": "Plane-wave PAW DFT in our DFT code, in a periodic cell of 96 sites, at the perfect crystal's lattice at 0 K, with no spin–orbit coupling or zero-point energy. The learned potential PET-MAD proposed the starting structures, and gives none of the values. Structures and vibrations are r²SCAN's, without spin, with 0.25 eV of Gaussian smearing and k-points about 0.24 Å⁻¹ apart. Energies are single points on an interpolated mesh that is three times as fine, extrapolated from 0.15 eV of smearing to none, each with a search for lower electronic and magnetic states at 0.41 Å⁻¹. PBEsol and RPBE take those structures, scaled to their own volumes of the crystal. The smooth cutoff's middle is 360 eV in r²SCAN and 360 eV in the others. Each energy is corrected to zero pressure, by r²SCAN's stress and bulk modulus. The vibrations of the saddle of hop 1 and the saddle of hop 9 were run separately, in 27 minutes on an H100, and aren't among its listed runs.", "lab_check": "This method missed its lab check. The main method differed from the measured values of 12 energies of vacancies' formation and migration by 12% on average; 5 elements' activation energies of self-diffusion by 3% on average; 5 elements' diffusion coefficients at high temperatures by a factor of 6.9 on average (all too low); 7 tracers' activation energies in compounds by 27% on average (5 too high); and 4 tracers' diffusion coefficients in compounds by a factor of 110 on average (all too low). Those are in Al, Co, Cu, Mo, MoSi2, Ni2Si, Ni3Al, NiAl, TiAl and W, and we found no firm value for Ru, Rh or Ir. Only the compounds' tracers were outside our limits. Compounds were taken as exactly stoichiometric, though a slight excess of one element can move their energies by more than these misses.", "our_tests": "In r²SCAN, in five or six crystals of high symmetry, cells of over twice the size moved 24 single defects' formation energies by 2% on average (0.13 eV at most), and 10 vacancies' barriers by 2% (0.08 eV). One of those cells' 9 searches for an interstitial missed its lowest form, by 0.2 eV. Denser k-points moved such energies by under 1% on average, and prefactors by up to threefold. A second search, on another potential, repeated 20 of 20 defects' barriers, and VASP's single points differed on 13 by under 1% on average (0.04 eV at most). A search can still miss a lower form or route. ", "about": "As this defect travels it carries 1 Lu atom with it and 2 Si atoms the other way. A migration barrier is the highest saddle of the lowest route found on which the defect advances without end, over the lowest form that has the same atoms, which needn't lie on that route. How much it carries depends on its number too, so the activation energy adds its formation energy, with atoms taken from or given to the bulk. That is an effective energy at 300 °C, with the chemical potentials that the bulk's single defects set at the exact composition. Rates are from classical harmonic transition-state theory, with the forms in equilibrium with each other, and are poor for barriers under about 0.15 eV. All methods use r²SCAN's vibrations of all the free atoms, in which any mode under 1.0 THz counts as that, but for a saddle's unstable one. Diffusion is that of a walk on the listed hops. A hop with no prefactor of its own takes that of r²SCAN's limiting one, and a form with no vibrations of its own takes the entropy of r²SCAN's lowest. The walk's count of parallel paths can be threefold off. The temperatures stand for a working chip, an accelerated test and the hottest step in making its wiring, at zero pressure. The current's force isn't calculated here. Lengths are in Å, volumes in Å³, charges in e and moments in μB. Bader charges are rough, and are left out where the program found their basins unstable.", "search": {"about": "The potential tried hops of near atoms of either element into an empty site, and of two in a chain where one alone fell back. The defect had to stay within about 5 Å across, with at most three further misplaced atoms or empty sites. It sought no saddle over 7 eV. r²SCAN screened the likely hops by single points, and refined the lowest routes by climbing-image elastic bands.", "on the potential": {"forms": 99, "elastic bands": 631}, "in r²SCAN": {"single points": 37, "relaxations": 7, "elastic bands": 11}}, "effective formation energy of its lowest form, eV": {"r²SCAN": 5.13, "PBEsol": 5.31, "RPBE": 4.79, "spread": "0.52 eV, or 10% of their mean size"}, "binding energy of form 1 against its parts far apart (Si vacancy and Lu on Si's site), in eV, positive if bound": {"r²SCAN": 1.54, "PBEsol": 1.51, "RPBE": 1.37}, "supercell": [[-8.2702, 10.2317, 0.0], [8.2702, 10.2317, 0.0], [8.2702, 0.0, -11.2452]], "perfect crystal, in r²SCAN": {"Si": {"mean Bader charge": -1.46, "mean Bader volume": 24.0}, "Lu": {"mean Bader charge": 1.46, "mean Bader volume": 15.6}}, "forms, with energies over each method's lowest": [{"form": 1, "energy, eV": {"r²SCAN": 0.0, "PBEsol": 0.0, "RPBE": 0.0}, "in r²SCAN": {"parts": [{"part": "Si vacancy", "neighbours": {"Lu": "1 at 1.24, 2 at 2.79, 1 at 2.83, 2 at 3.08, 2 at 3.27", "Si": "1 at 2.41"}, "neighbours in the perfect cell": {"Si": "2 at 2.47", "Lu": "4 at 2.86, 1 at 2.87, 2 at 3.05"}, "neighbours' mean Bader charges": {"Lu": 1.09, "Si": -1.91}}, {"part": "Lu on Si's site", "neighbours": {"Si": "2 at 2.84", "Lu": "4 at 2.93"}, "Bader charge": -0.16, "Bader volume": 27.5}], "the parts' distances from each other, from an antisite's lattice site": [2.47], "other atoms far off any site, with that distance": [["Lu", 1.24]], "structure": {"elements, in order": "Si46Lu49", "positions": [[6.202, 9.4492, -8.4927], [6.2012, 11.0516, -10.4016], [8.2735, 14.55, -8.4359], [8.2762, 16.1742, -10.2954], [8.2561, 4.3198, -8.4338], [8.2622, 5.9406, -10.3204], [2.1146, 9.4193, -4.7217], [2.0636, 11.0449, -6.5588], [2.1129, 9.4508, -0.9193], [2.1131, 11.0129, -2.8285], [10.3345, 9.4184, -8.4341], [10.3847, 11.0441, -10.2711], [4.1293, 14.5212, -4.6981], [4.1319, 16.1446, -6.5581], [4.1389, 14.5432, -0.9302], [4.1129, 16.0886, -2.8228], [4.1498, 4.3198, -8.4336], [4.1434, 5.9403, -10.3198], [2.0701, 9.4189, -8.433], [2.0207, 11.044, -10.2713], [4.1434, 4.2913, -4.6738], [4.1498, 5.9123, -6.5596], [4.1131, 4.375, -0.9254], [4.1391, 5.9198, -2.818], [4.1318, 14.5498, -8.436], [4.1294, 16.1741, -10.2957], [6.2025, 9.4211, -4.6915], [6.2024, 11.0378, -6.566], [6.2029, 9.4409, -0.9359], [6.2027, 11.0222, -2.8128], [6.2031, 19.6576, -8.428], [14.4732, 11.0422, -10.3023], [0.0057, 4.2892, -4.6983], [8.2734, 16.1449, -6.5577], [-0.0035, 4.3112, -0.9305], [0.022, 5.8567, -2.8232], [-0.0079, 14.5229, -4.6734], [8.2563, 5.9118, -6.5597], [0.022, 14.6068, -0.9248], [-0.0031, 16.1521, -2.818], [10.2909, 9.4193, -4.7228], [10.3407, 11.0448, -6.5603], [-6.2479, 9.4512, -0.9197], [2.0224, 0.7808, -2.8295], [-2.0685, 9.4123, -4.5918], [-2.0677, 11.0131, -6.5006], [-2.0678, 6.5981, -0.9939], [-2.0678, 13.8663, -2.7543], [6.203, 6.5641, -8.4493], [6.2026, 13.9138, -10.3415], [8.2579, 11.6774, -8.443], [8.2518, 19.0371, -10.2898], [-0.0253, 11.6686, -8.4018], [8.2468, 8.8411, -10.3747], [2.0868, 6.5335, -4.6989], [2.0551, 13.9043, -6.5631], [2.0773, 6.5666, -0.9381], [2.0769, 13.897, -2.8101], [10.3255, 6.5589, -8.4307], [10.3569, 13.93, -10.2944], [4.1536, 11.6584, -4.7036], [4.1468, 19.0172, -6.552], [4.1497, 11.6738, -0.9342], [-4.3345, 8.6729, -2.8742], [12.4309, 11.6686, -8.402], [4.157, 8.8406, -10.3735], [2.0799, 6.5593, -8.4301], [10.3188, 3.6981, -10.2948], [4.1572, 1.3908, -4.6199], [4.1599, 8.7949, -6.5912], [-4.3337, 11.7901, -0.8742], [4.1497, 8.7895, -2.8138], [4.1461, 11.6773, -8.4419], [12.4244, 8.8053, -10.2896], [6.2031, 6.5366, -4.6779], [6.2024, 13.9103, -6.5559], [-2.0673, 16.7907, -0.9371], [6.2026, 13.9044, -2.8113], [6.2026, 16.7846, -8.4381], [6.203, 3.6951, -10.3154], [8.2515, 11.6581, -4.7042], [-0.0118, 8.7858, -6.5507], [-0.0141, 1.4418, -0.9349], [0.1992, 8.6731, -2.8741], [-0.023, 11.6224, -4.6183], [8.2448, 8.7946, -6.5919], [0.1983, 11.79, -0.8732], [8.2562, 8.7899, -2.8142], [2.0488, 16.7652, -4.6991], [2.08, 3.6727, -6.5633], [2.0582, 16.7986, -0.9377], [2.0584, 3.6649, -2.8107], [6.2024, 16.7816, -4.6522], [6.2031, 3.6676, -6.5441], [-2.0671, 10.2311, -1.8749]]}}}, {"form": 2, "energy, eV": {"r²SCAN": 1.31, "PBEsol": 1.3, "RPBE": 1.19}, "in r²SCAN": {"parts": ["Si vacancy", "Lu on Si's site"], "the parts' distances from each other, from an antisite's lattice site": [4.48]}}, {"form": 3, "energy, eV": {"r²SCAN": 1.42, "PBEsol": 1.43, "RPBE": 1.26}, "in r²SCAN": {"parts": ["Si vacancy", "Lu on Si's site"], "the parts' distances from each other, from an antisite's lattice site": [4.14]}}, {"form": 4, "energy, eV": {"r²SCAN": 1.44, "PBEsol": 1.42, "RPBE": 1.28}, "in r²SCAN": {"parts": ["Si vacancy", "Lu on Si's site"], "the parts' distances from each other, from an antisite's lattice site": [4.82]}}, {"form": 5, "energy, eV": {"r²SCAN": 1.46, "PBEsol": 1.43, "RPBE": 1.3}, "in r²SCAN": {"parts": ["Si vacancy", "Lu on Si's site"], "the parts' distances from each other, from an antisite's lattice site": [5.52]}}, {"form": 6, "energy, eV": {"r²SCAN": 1.47, "PBEsol": 1.45, "RPBE": 1.31}, "in r²SCAN": {"parts": ["Si vacancy", "Lu on Si's site"], "the parts' distances from each other, from an antisite's lattice site": [5.52]}}, {"form": 7, "energy, eV": {"r²SCAN": 3.64, "PBEsol": 3.6, "RPBE": 3.36}, "in r²SCAN": {"parts": ["Si vacancy", "Si vacancy", "Lu on Si's site", {"part": "Si interstitial", "neighbours": {"Si": "1 at 2.32", "Lu": "1 at 2.55, 1 at 2.60, 1 at 2.62, 1 at 2.90, 2 at 3.03"}}], "dumbbell": "Si and Lu share Lu's site, 2.55 Å apart.", "the parts' distances from each other, from an antisite's lattice site": [4.48, 2.47, 2.34, 5.52, 3.16, 3.47], "other atoms far off any site, with that distance": [["Lu", 1.57], ["Lu", 1.21]]}}], "hops, with energies likewise": [{"hop": 1, "from form": 2, "to form": 2, "moves": ["Lu goes 2.71 Å along about ⟨101⟩, from Lu's site to Si's site", "Lu goes 2.66 Å along about ⟨010⟩, from Si's site to Lu's site"], "saddle, eV": {"r²SCAN": 2.21, "PBEsol": 2.12, "RPBE": 2.06}, "r²SCAN Vineyard prefactor from form 1, THz": 9.5}, {"hop": 2, "from form": 2, "to form": 6, "moves": ["Si goes 2.52 Å, from Si's site to Si's site"], "saddle, eV": {"r²SCAN": 2.34, "PBEsol": 2.23, "RPBE": 2.1}, "r²SCAN Vineyard prefactor from form 1, THz": 32.0}, {"hop": 3, "from form": 3, "to form": 4, "moves": ["Si goes 2.54 Å, from Si's site to Si's site"], "saddle, eV": {"r²SCAN": 2.47, "PBEsol": 2.32, "RPBE": 2.21}}, {"hop": 4, "from form": 4, "to form": 4, "moves": ["Lu goes 3.0 Å along about ⟨210⟩, from Si's site to Lu's site", "Lu goes 2.68 Å, from Lu's site to Si's site"], "saddle, eV": {"r²SCAN": 2.9, "PBEsol": 2.89, "RPBE": 2.73}}, {"hop": 5, "from form": 5, "to form": 6, "moves": ["Lu goes 2.87 Å along about ⟨2-10⟩, from Si's site to Lu's site", "Lu goes 2.68 Å along about ⟨010⟩, from Lu's site to Si's site"], "saddle, eV": {"r²SCAN": 2.91, "PBEsol": 2.78, "RPBE": 2.71}}, {"hop": 6, "from form": 4, "to form": 1, "moves": ["Si goes 4.1 Å along about ⟨100⟩, from Si's site to Si's site", "Lu goes 1.34 Å, from Si's site to off the sites"], "saddle, eV": {"r²SCAN": 3.54, "PBEsol": 3.61, "RPBE": 3.17}, "r²SCAN Vineyard prefactor from form 1, THz": 4.0}, {"hop": 7, "from form": 7, "to form": 5, "moves": ["Si goes 2.34 Å, from off the sites to Si's site", "Lu goes 1.62 Å, from off the sites to Lu's site", "Lu goes 1.36 Å along about ⟨012⟩, from off the sites to Si's site"], "saddle, eV": {"r²SCAN": 3.85, "PBEsol": 3.8, "RPBE": 3.47}}, {"hop": 8, "from form": 7, "to form": 1, "moves": ["Si goes 3.22 Å, from off the sites to Si's site", "Lu goes 1.45 Å, from off the sites to Lu's site"], "saddle, eV": {"r²SCAN": 4.13, "PBEsol": 3.97, "RPBE": 3.67}, "r²SCAN Vineyard prefactor from form 1, THz": 25.0}, {"hop": 9, "from form": 1, "to form": 5, "moves": ["Si goes 4.53 Å, from Si's site to Si's site", "Lu goes 1.38 Å, from off the sites to Si's site"], "saddle, eV": {"r²SCAN": 4.23, "PBEsol": 4.18, "RPBE": 3.79}, "r²SCAN Vineyard prefactor from form 1, THz": 30.0}], "directions": {"along a": {"the hops in one period of r²SCAN's route, each in some orientation and sense": [6, 6, 4], "limiting hop": {"r²SCAN": 6, "PBEsol": 6, "RPBE": 6}, "migration barrier, eV": {"r²SCAN": 3.54, "PBEsol": 3.61, "RPBE": 3.17, "spread": "0.44 eV, or 13% of their mean size"}, "activation energy, with its formation, eV": {"r²SCAN": 8.67, "PBEsol": 8.92, "RPBE": 7.96, "spread": "0.96 eV, or 11% of their mean size"}, "r²SCAN migration volume": 19.6, "rates": {"r²SCAN unstable mode, i THz": 1.7, "r²SCAN Vineyard prefactor from form 1, in the fixed cell, THz": 4.0, "prefactor with thermal expansion, as used, THz": 370.0, "log10 of the passages over one such saddle each way, per second, over the number of defects in the lowest form": {"100 °C": {"r²SCAN": -33.3, "PBEsol": -34.2, "RPBE": -28.2, "spread": 6.0}, "300 °C": {"r²SCAN": -16.6, "PBEsol": -17.2, "RPBE": -13.3, "spread": 3.9}, "400 °C": {"r²SCAN": -12.0, "PBEsol": -12.5, "RPBE": -9.2, "spread": 3.3}}}, "log10 of the defect's own diffusion coefficient at 300 °C, in cm²/s": {"r²SCAN": -31.3, "PBEsol": -31.9, "RPBE": -28.1}, "limiting saddle, in r²SCAN": {"moving atoms": [{"element": "Si", "off the straight line": 0.8, "neighbours": {"Lu": "2 at 2.48, 1 at 2.67, 1 at 2.73, 1 at 2.98, 1 at 3.01"}, "Bader charge": -1.7, "Bader volume": 27.2}, {"element": "Lu", "off the straight line": 0.05, "neighbours": {"Si": "1 at 2.67, 1 at 2.85, 1 at 2.90", "Lu": "1 at 2.88, 1 at 2.93, 1 at 2.99, 1 at 3.21"}, "Bader charge": 0.34, "Bader volume": 23.4}], "structure": {"elements, in order": "Si46Lu49", "positions": [[-0.3017, 11.867, -2.7551], [6.2044, 9.4156, -8.4622], [6.1917, 10.9945, -10.3272], [8.2727, 14.5134, -8.4147], [8.266, 16.1828, -10.2752], [8.2567, 4.2882, -8.4508], [8.2679, 5.9117, -10.3149], [2.1627, 9.4488, -4.8446], [2.165, 10.9728, -6.7336], [2.1363, 9.4934, -0.8175], [10.3627, 9.3568, -8.3099], [10.4739, 10.9452, -10.1176], [4.0844, 14.4917, -4.6737], [4.1301, 16.1163, -6.5294], [4.0982, 14.5162, -0.9397], [4.0871, 16.0634, -2.8184], [4.1541, 4.3011, -8.4299], [4.1374, 5.9141, -10.3323], [2.1007, 9.3543, -8.5462], [2.0301, 11.0164, -10.3187], [4.149, 4.2728, -4.6727], [4.1506, 5.8776, -6.5632], [4.1198, 4.3573, -0.9196], [4.1347, 5.9257, -2.8101], [4.1317, 14.5316, -8.4244], [4.1266, 16.1406, -10.283], [6.1701, 9.4086, -4.6804], [6.1786, 11.0227, -6.5443], [6.1662, 9.4266, -0.938], [6.119, 11.0132, -2.8072], [6.1955, 19.6112, -8.4457], [14.4499, 11.0212, -10.3057], [0.0061, 4.2992, -4.6693], [8.2739, 16.1195, -6.547], [-0.0045, 4.3326, -0.9486], [0.0287, 5.9299, -2.8226], [-0.0276, 14.5431, -4.7433], [8.2524, 5.9184, -6.5724], [-0.0088, 14.6078, -0.8554], [-0.0201, 16.0943, -2.8108], [10.2787, 9.4091, -4.6919], [10.3648, 11.0262, -6.5038], [-6.2583, 9.4445, -0.9452], [2.0006, 0.7659, -2.8246], [-2.0382, 9.3807, -4.5966], [-2.1044, 10.9459, -6.5606], [-2.0684, 6.5749, -0.9891], [-2.0798, 13.9326, -2.7642], [6.2005, 6.5384, -8.4574], [6.1802, 13.9161, -10.2868], [8.2728, 11.6437, -8.3405], [8.2367, 19.03, -10.3212], [-0.0217, 11.633, -8.4722], [8.293, 8.8033, -10.2833], [2.0868, 6.5462, -4.6954], [2.0695, 13.8934, -6.5851], [2.0714, 6.584, -0.9304], [1.9557, 13.808, -2.7982], [10.3347, 6.52, -8.4068], [10.3798, 13.939, -10.2537], [4.0947, 11.6307, -4.7422], [4.1601, 18.9788, -6.497], [4.1028, 11.6529, -0.8725], [-4.3488, 8.6642, -2.8809], [12.4495, 11.6499, -8.3644], [4.1749, 8.8055, -10.4169], [2.0855, 6.522, -8.448], [10.3244, 3.6769, -10.3198], [4.2076, 1.3598, -4.5679], [4.1686, 8.7492, -6.6375], [-4.318, 11.765, -0.9039], [4.0801, 8.8003, -2.8109], [4.174, 11.6586, -8.4823], [12.4213, 8.7564, -10.2484], [6.1925, 6.5384, -4.6946], [6.192, 13.8977, -6.5161], [-2.0786, 16.7884, -0.9116], [6.1778, 13.8958, -2.806], [6.1962, 16.7534, -8.4235], [6.1927, 3.6786, -10.3405], [8.2269, 11.6495, -4.6754], [0.0242, 8.7385, -6.6134], [-0.0424, 1.4362, -0.953], [0.3727, 8.9336, -2.907], [0.0885, 11.6731, -5.1887], [8.2296, 8.7847, -6.551], [0.2182, 11.852, -0.3268], [8.2293, 8.7643, -2.8086], [2.0304, 16.7446, -4.6857], [2.0814, 3.6571, -6.5313], [2.039, 16.7766, -0.9381], [2.0653, 3.665, -2.8057], [6.2113, 16.7856, -4.6316], [6.1923, 3.656, -6.5797], [-2.0206, 10.0666, -1.7801]]}}}, "along b": {"the hops in one period of r²SCAN's route, each in some orientation and sense": [8, 8, 7, 5, 2, 1, 2, 5, 7], "limiting hop": {"r²SCAN": 8, "PBEsol": 8, "RPBE": 8}, "migration barrier, eV": {"r²SCAN": 4.13, "PBEsol": 3.97, "RPBE": 3.67, "spread": "0.45 eV, or 11% of their mean size"}, "activation energy, with its formation, eV": {"r²SCAN": 9.25, "PBEsol": 9.28, "RPBE": 8.47, "spread": "0.82 eV, or 9% of their mean size"}, "r²SCAN migration volume": 15.4, "rates": {"r²SCAN unstable mode, i THz": 2.4, "r²SCAN Vineyard prefactor from form 1, in the fixed cell, THz": 25.0, "prefactor with thermal expansion, as used, THz": 860.0, "log10 of the passages over one such saddle each way, per second, over the number of defects in the lowest form": {"100 °C": {"r²SCAN": -40.8, "PBEsol": -38.7, "RPBE": -34.7, "spread": 6.1}, "300 °C": {"r²SCAN": -21.3, "PBEsol": -20.0, "RPBE": -17.4, "spread": 3.9}, "400 °C": {"r²SCAN": -16.0, "PBEsol": -14.8, "RPBE": -12.6, "spread": 3.4}}}, "log10 of the defect's own diffusion coefficient at 300 °C, in cm²/s": {"r²SCAN": -35.8, "PBEsol": -34.5, "RPBE": -31.9}, "limiting saddle, in r²SCAN": {"moving atoms": [{"element": "Si", "off the straight line": 0.74, "neighbours": {"Lu": "1 at 2.50, 2 at 2.57, 1 at 2.60, 1 at 2.98", "Si": "1 at 2.63, 1 at 2.73, 1 at 3.14"}, "Bader charge": -1.41, "Bader volume": 24.0}, {"element": "Lu", "off the straight line": 0.46, "neighbours": {"Si": "1 at 2.50, 1 at 2.59, 1 at 2.79, 1 at 2.90, 1 at 2.99", "Lu": "1 at 2.90, 1 at 3.17, 1 at 3.26, 1 at 3.28"}, "Bader charge": 1.02, "Bader volume": 17.2}], "structure": {"elements, in order": "Si46Lu49", "positions": [[-2.1034, 11.021, -2.7632], [6.2294, 9.4505, -8.5504], [8.2306, 12.876, -10.5233], [8.2685, 14.5006, -8.4533], [8.2483, 16.0163, -10.3593], [8.2677, 4.3113, -8.4391], [10.3972, 9.4764, -12.2351], [2.1043, 9.3775, -4.769], [2.0872, 11.04, -6.5941], [2.2427, 10.991, -2.9799], [10.3754, 9.4595, -8.4352], [10.316, 11.131, -10.3302], [4.1544, 14.5711, -4.7062], [4.1305, 16.182, -6.5505], [4.1472, 14.5761, -0.9759], [4.1523, 16.1923, -2.8131], [4.1819, 4.3287, -8.3985], [8.2856, 5.888, -10.3153], [2.0321, 9.4249, -8.4383], [1.9932, 11.0169, -10.31], [4.1425, 4.3217, -4.6804], [4.147, 5.9307, -6.5551], [4.08, 4.4132, -0.9849], [4.1226, 5.9549, -2.8419], [4.064, 14.5772, -8.3965], [4.083, 16.1965, -10.3027], [6.209, 9.4154, -4.7024], [6.1919, 10.9961, -6.6061], [6.2034, 9.4446, -0.9513], [6.2097, 11.0404, -2.8363], [6.1938, 19.6616, -8.4392], [14.4627, 11.0285, -10.3208], [-0.0135, 4.3319, -4.696], [8.2555, 16.1673, -6.5426], [-0.0113, 4.3287, -0.9522], [-0.0103, 5.939, -2.8081], [-0.0001, 14.5338, -4.6725], [8.2712, 5.9106, -6.5785], [4.1574, 16.1521, 0.9409], [-0.0013, 16.0477, -2.7529], [10.3501, 9.4, -4.6785], [10.3797, 11.0325, -6.5212], [-6.2571, 9.4432, -0.9595], [2.0043, 0.8015, -2.8609], [-2.0781, 9.431, -4.6559], [-2.0777, 11.0403, -6.5702], [-2.0544, 6.6343, -0.9101], [-2.064, 13.8976, -2.7677], [6.2262, 6.572, -8.4604], [5.9208, 13.9695, -10.2942], [8.3016, 11.5822, -8.2745], [8.2449, 18.9909, -10.3141], [-0.0236, 11.6663, -8.4314], [8.4406, 8.7234, -10.3099], [2.0605, 6.5554, -4.7005], [2.0543, 13.9127, -6.5435], [2.0566, 6.5963, -0.9584], [2.1144, 13.9208, -2.8793], [10.3204, 6.5723, -8.4242], [10.5395, 13.9742, -10.277], [4.2056, 11.6807, -4.7698], [4.1495, 19.0325, -6.5493], [4.1518, 11.6877, -0.9619], [-4.1156, 8.8444, -2.7488], [12.4134, 11.6768, -8.445], [4.0055, 8.734, -10.2967], [2.0209, 6.5321, -8.4498], [10.3169, 3.6876, -10.3168], [4.1519, 1.449, -4.6706], [4.1721, 8.7792, -6.619], [-4.3795, 11.8004, -1.0306], [4.1775, 8.794, -2.8524], [4.142, 11.6424, -8.522], [12.4125, 8.7997, -10.3229], [6.2408, 6.5372, -4.6642], [6.2001, 13.9172, -6.5897], [-2.0856, 16.8045, -0.9436], [6.2049, 13.9331, -2.8215], [6.2224, 16.7644, -8.4559], [6.2022, 3.6921, -10.3234], [8.2464, 11.6698, -4.7173], [-0.0234, 8.8023, -6.5466], [-0.0243, 1.4459, -0.9543], [0.0063, 8.8181, -2.8164], [0.0034, 11.6612, -4.7104], [8.2744, 8.7708, -6.5643], [0.2713, 11.6579, -1.438], [8.2474, 8.776, -2.8395], [2.04, 16.7791, -4.6639], [2.0664, 3.6872, -6.5653], [2.0538, 16.7991, -0.9435], [2.0349, 3.7032, -2.8399], [6.2055, 16.8076, -4.6728], [6.2161, 3.6802, -6.5522], [-1.9473, 10.6597, 0.1487]]}}}, "along c": {"the hops in one period of r²SCAN's route, each in some orientation and sense": [2, 2, 1, 2, 2, 1], "limiting hop": {"r²SCAN": 2, "PBEsol": 2, "RPBE": 2}, "migration barrier, eV": {"r²SCAN": 2.34, "PBEsol": 2.23, "RPBE": 2.1, "spread": "0.24 eV, or 11% of their mean size"}, "form 1 isn't on this route, whose barrier from its own lowest form is, in eV": {"r²SCAN": 1.03, "PBEsol": 0.92, "RPBE": 0.91}, "activation energy, with its formation, eV": {"r²SCAN": 7.47, "PBEsol": 7.54, "RPBE": 6.89, "spread": "0.65 eV, or 9% of their mean size"}, "r²SCAN migration volume": 7.1, "rates": {"r²SCAN unstable mode, i THz": 4.2, "r²SCAN Vineyard prefactor from form 1, in the fixed cell, THz": 32.0, "prefactor with thermal expansion, as used, THz": 170.0, "log10 of the passages over one such saddle each way, per second, over the number of defects in the lowest form": {"100 °C": {"r²SCAN": -17.4, "PBEsol": -15.9, "RPBE": -14.1, "spread": 3.3}, "300 °C": {"r²SCAN": -6.4, "PBEsol": -5.4, "RPBE": -4.2, "spread": 2.2}, "400 °C": {"r²SCAN": -3.3, "PBEsol": -2.5, "RPBE": -1.5, "spread": 1.8}}}, "log10 of the defect's own diffusion coefficient at 300 °C, in cm²/s": {"r²SCAN": -21.9, "PBEsol": -21.0, "RPBE": -20.1}, "limiting saddle, in r²SCAN": {"moving atoms": [{"element": "Si", "off the straight line": 0.12, "neighbours": {"Si": "1 at 2.70, 1 at 2.94", "Lu": "1 at 2.73, 1 at 2.75, 1 at 2.78, 1 at 2.83"}, "Bader charge": -1.43, "Bader volume": 28.6}], "structure": {"elements, in order": "Si46Lu49", "positions": [[-2.0634, 11.1118, -2.8798], [6.211, 9.45, -8.4581], [6.2149, 11.089, -10.25], [8.2668, 14.5656, -8.4115], [8.2676, 16.1469, -10.3108], [8.2805, 4.3221, -8.567], [2.1128, 9.4394, -4.7181], [2.0802, 11.0619, -6.5584], [2.0518, 9.4353, -0.9452], [2.0793, 11.0365, -2.8326], [10.3645, 9.4265, -8.4059], [10.3364, 11.0176, -10.298], [4.115, 14.5324, -4.6907], [4.1453, 16.1736, -6.5413], [4.0804, 14.507, -0.9508], [4.0873, 16.1126, -2.8329], [4.0815, 4.2944, -8.4168], [4.0952, 5.8554, -10.2985], [2.0416, 9.4242, -8.3914], [2.0652, 11.0116, -10.2822], [4.145, 4.3339, -4.7053], [4.1467, 5.9387, -6.5846], [4.1726, 4.3144, -0.9429], [4.1662, 5.933, -2.8212], [4.1913, 14.5619, -8.3909], [4.1625, 16.1443, -10.3019], [6.2134, 9.4322, -4.6776], [6.2153, 11.0471, -6.5158], [6.2131, 9.4394, -0.9328], [6.2151, 11.0366, -2.7836], [6.1988, 19.6496, -8.4304], [14.47, 10.9986, -10.3106], [0.015, 4.3147, -4.6454], [8.2654, 16.1701, -6.545], [0.0437, 4.9308, 0.0499], [0.0217, 5.8565, -2.7435], [-0.0067, 14.5545, -4.7133], [8.2623, 5.9255, -6.6298], [-0.0095, 14.5443, -0.9414], [-0.0052, 16.1552, -2.8216], [10.294, 9.4436, -4.7166], [10.3316, 11.0616, -6.5568], [-6.1895, 9.443, -0.9309], [2.0479, 0.8197, -2.8092], [-2.0768, 9.462, -4.6611], [-2.0779, 11.0476, -6.5954], [-2.116, 6.3134, -0.9544], [-2.0553, 13.9398, -2.8421], [6.2383, 6.5341, -8.5705], [6.2202, 13.9246, -10.2901], [8.272, 11.6859, -8.404], [8.2769, 19.0309, -10.3073], [-0.0042, 11.6558, -8.4195], [8.3681, 8.7375, -10.2155], [2.0644, 6.5537, -4.6628], [2.0449, 13.9268, -6.5983], [2.1227, 6.5702, -0.9583], [2.0313, 13.8962, -2.8354], [10.3408, 6.5227, -8.461], [10.3008, 13.8824, -10.3032], [4.1524, 11.6719, -4.6766], [4.1391, 19.0342, -6.545], [4.1231, 11.6621, -0.9372], [-4.2613, 8.7633, -2.9382], [12.3923, 11.6551, -8.4316], [4.0323, 8.7401, -10.1834], [2.0478, 6.5521, -8.4279], [10.5019, 3.6042, -10.2393], [4.1256, 1.4665, -4.7071], [4.1644, 8.7996, -6.5814], [-4.1523, 11.6782, -0.9359], [4.1452, 8.799, -2.8084], [4.1594, 11.6816, -8.3923], [12.4012, 8.7794, -10.3094], [6.2196, 6.5627, -4.7163], [6.2245, 13.9357, -6.493], [-2.0514, 16.7985, -0.9388], [6.204, 13.9076, -2.8219], [6.2173, 16.795, -8.4208], [6.0737, 3.5904, -10.2484], [8.2669, 11.6844, -4.6567], [-0.0138, 8.8058, -6.538], [0.0063, 1.5054, -0.8991], [0.1054, 8.7696, -2.9368], [0.0028, 11.691, -4.7235], [8.2578, 8.7929, -6.5979], [0.0199, 11.6636, -0.9416], [8.2765, 8.8046, -2.798], [2.0392, 16.7841, -4.7125], [2.0508, 3.694, -6.5337], [2.0582, 16.7913, -0.9411], [2.0743, 3.7, -2.7828], [6.2225, 16.8083, -4.5879], [6.2232, 3.7035, -6.6359], [-2.0873, 9.2409, -0.9519]]}}}}, "for reference, copper's vacancy, calculated alike": {"migration barrier, eV": {"r²SCAN": 0.81, "PBEsol": 0.82, "RPBE": 0.69}, "activation energy, with its formation, eV": {"r²SCAN": 1.96, "PBEsol": 2.07, "RPBE": 1.68}}, "run_times": ["r²SCAN relaxation of the crystal, and its stresses in each functional, in our DFT code (4 atoms): 109 s on 16 vCPUs (AMD EPYC).", "r²SCAN relaxation in our DFT code (96 atoms): 16 s on 16 vCPUs (AMD EPYC).", "r²SCAN single point, with a search for lower electronic states, in our DFT code (96 atoms): 288 s on 16 vCPUs (AMD EPYC).", "PBEsol single point, with a search for lower electronic states, in our DFT code (96 atoms): 159 s on 16 vCPUs (AMD EPYC).", "RPBE single point, with a search for lower electronic states, in our DFT code (96 atoms): 183 s on 16 vCPUs (AMD EPYC).", "r²SCAN vibrations in our DFT code, 7 runs (95 to 96 atoms): 13 to 697 s each on one H200.", "search for forms and paths on a learned potential (95 atoms): 2,385 s on 16 vCPUs (AMD EPYC).", "r²SCAN single points on proposed structures in our DFT code, 6 runs (95 atoms): 51 to 323 s each on 16 vCPUs (AMD EPYC).", "r²SCAN relaxation in our DFT code, 6 runs (95 atoms): 8 to 15 s each on one H200.", "r²SCAN climbing-image elastic band in our DFT code, 8 runs (95 atoms): 24 to 32 s each on one H200.", "r²SCAN single point, with a search for lower electronic states, in our DFT code, 14 runs (95 atoms): 16 to 43 s each on one H200.", "PBEsol single point, with a search for lower electronic states, in our DFT code, 14 runs (95 atoms): 10 to 21 s each on one H200.", "RPBE single point, with a search for lower electronic states, in our DFT code, 14 runs (95 atoms): 12 to 21 s each on one H200.", "search for forms and paths on a learned potential (95 atoms): 1,712 s on 32 vCPUs (Intel Xeon).", "r²SCAN single points on proposed structures in our DFT code (95 atoms): 22 s on one H100.", "r²SCAN relaxation in our DFT code (95 atoms): 21 s on one H100.", "r²SCAN climbing-image elastic band in our DFT code, 3 runs (95 atoms): 36 to 47 s each on one H100.", "r²SCAN single point, with a search for lower electronic states, in our DFT code, 4 runs (95 atoms): 17 to 65 s each on one H100.", "PBEsol single point, with a search for lower electronic states, in our DFT code, 4 runs (95 atoms): 13 to 15 s each on one H100.", "RPBE single point, with a search for lower electronic states, in our DFT code, 4 runs (95 atoms): 14 to 17 s each on one H100.", "r²SCAN vibrations, for some of the atoms, in our DFT code, 6 runs (95 atoms): 125 to 141 s each on one H100."]}